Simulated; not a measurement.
{"formula": "CuIn5Se8", "space_group": "C2", "property": "orbital make-up of the electronic states", "method": {"name": "r²SCAN+rVV10, with Löwdin's projections of the states", "program": "our DFT code", "known_error": "In our tests on 61 crystals, our DFT code and VASP agreed within 0.05 eV on a centre and 1 point on a share nine times in ten, but another choice of orbitals often changes a share by 10 to 60% of itself, and typically moves a centre by 0.1 eV, or by 0.3 for an early metal's d and 0.7 for a metal's p."}, "notes": ["Our DFT code projects the states on free atoms' orbitals, made orthogonal by Löwdin's method, and our own script averages over energy, so counts and shares are approximate.", "A shell's centre is the mean energy of the middle 80% of its filled states, over all its element's atoms, and its marks are the means around their 10% and 90% points. Its count includes its share of the bonds, so a formally empty shell has one too.", "Energies are from the valence-band top, and states are counted down to −12 eV, or −17 for In 5s, In 5p and Se 4p. A shell may have gaps between its marks, so its centre is a mean and needn't be a level. Weight in a distant band can pull a mark far out, and the centre too.", "The shares of the highest filled and the lowest empty state are means over any states that are degenerate with them. Those within 0.3 eV can differ, since a flatter band nearby can outweigh that state.", "The rest of the states lies in shells that aren't named, such as most elements' outer s, or in no orbital, as between the atoms. Most metals' empty p shells aren't projected on, so their neighbours' counts and shares take in part of that weight.", "These states are calculated without spin–orbit coupling, which would split In 5p and Se 4p.", "The remaining notes are on the crystal's structure and ground state.", "r²SCAN+rVV10 puts Cu's and Ag's filled d levels too high, so such a compound's gap is typically 0.6 to 1.1 eV too narrow, and can close."], "caution": "Some of these results are doubtful; see the notes after them.", "values": {"filled_shells": {"Cu 3d": {"electrons_per_atom": 9.8, "centre_eV": -1.37, "lower_mark_eV": -3.0, "upper_mark_eV": -0.3}, "In 5s": {"electrons_per_atom": 1.0, "centre_eV": -6.54, "lower_mark_eV": -12.7, "upper_mark_eV": -4.0}, "In 5p": {"electrons_per_atom": 1.6, "centre_eV": null, "lower_mark_eV": null, "upper_mark_eV": -2.1}, "Se 4p": {"electrons_per_atom": 4.5, "centre_eV": -3.09, "lower_mark_eV": -5.7, "upper_mark_eV": -1.2}}, "shares_within_0.3_eV_of_the_valence_band_top_percent": {"Se 4p": 49, "Cu 3d": 44, "In 5p": 3, "In 5s": 1, "the rest": 3}, "shares_within_0.3_eV_of_the_conduction_band_bottom_percent": {"In 5s": 41, "Se 4p": 36, "In 5p": 4, "Cu 3d": 2, "the rest": 18}, "shares_of_the_highest_filled_state_percent": {"Se 4p": 56, "Cu 3d": 39, "In 5p": 1, "the rest": 3}, "shares_of_the_lowest_empty_state_percent": {"In 5s": 46, "Se 4p": 31, "In 5p": 2, "Cu 3d": 1, "the rest": 21}}, "structure": {"cell": {"a": 8.155, "b": 11.553, "c": 8.146, "beta": 90.07}, "sites": [["Cu", "2a", 0, 0, 0], ["In", "2a", 0, 0.4875, 0], ["In", "2b", 0, 0.0085, 0.5], ["In", "2b", 0, 0.4973, 0.5], ["In", "4c", 0.239, 0.2478, 0.2379], ["Se", "4c", 0.0221, 0.6352, 0.2479], ["Se", "4c", 0.0255, 0.1273, 0.7659], ["Se", "4c", 0.2325, 0.8712, 0.0234], ["Se", "4c", 0.2473, 0.8607, 0.4779]], "relaxed_in": "r²SCAN+rVV10", "starting_structure": "a guess, made by putting other elements into another crystal's structure, and relaxing or resizing it with learned potentials"}, "ground_state": {"method": "r²SCAN+rVV10", "program": "our DFT code", "energy_above_hull_meV_per_atom": 0, "magnetic_order": "none"}, "notes_on_the_results": {"notes": ["Part of In 5p lies far down, among the s bands, which pull its lower mark down to −13.4 eV, and can pull its centre too, which comes out at −5.73 eV, so neither is given as a value.", "At the conduction-band bottom the band is so light that few k-points lie near it, so the shares within 0.3 eV of it may be off by 10 points."]}, "run_times": {"this_property": ["Our DFT code, r²SCAN+rVV10 single point with density of states (14 atoms, 100 k-points, 567-point k-mesh for the density of states): 1.9 min on 16 vCPUs (AMD EPYC)."]}}